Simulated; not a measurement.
{"property": "how strain changes a point defect's energies", "host": "orthorhombic Si2N2O", "formula": "Si2N2O", "defect": "Al on a site of Si", "symbol": "Al_Si", "method": "Plane-wave PAW DFT, in a supercell of 160 sites with one k-point away from Γ, Gaussian smearing of 0.01 eV and no symmetry, at 0 K and without vibrations, dispersion or spin–orbit coupling. Each charge starts from its own lowest site, structure and spin, which a search of many sites, rebonded shapes and random moves had found in r²SCAN and HSE06, without strain and with an older build. HSE06 relaxed the atoms to 0.005 eV/Å without strain, and to 0.01 at each strain of the series. DD-r²SCAN, r²SCAN and HSEsol each moved the atoms again, without strain. Each method has its own lattice and elastic constants, and its cutoff's middle is 510 eV in HSE06, 570 eV in DD-r²SCAN, 570 eV in r²SCAN and 570 eV in HSEsol. DD-r²SCAN is a dielectric-dependent global hybrid on r²SCAN, whose 31.1% of exact exchange is the inverse of r²SCAN's optical permittivity. Each relaxed cell was searched for lower electronic states, with an open shell's net spin held. A strained one starts from the unstrained structure and magnetic order, so another form may come lower under strain. Dipoles come from the stress less the perfect supercell's, averaged over the defect's own symmetry. Charged formation energies have Kumagai and Oba's correction, with r²SCAN's static permittivity and its slope in the strain. Their dipoles take the band edge's own slope, in place of the program's estimated offset.", "known_error": "Against measurements, and as a share of their mean size, HSE06 missed the volumes of 12 dopants in Si, Ge, GaAs and diamond by 20% on average, the pressure shifts of 16 levels in Si, Ge, GaAs and InP by 19%, and the traceless dipoles of 6 defects in Si and diamond by 26%, with every clear sign right. Most of those levels' shifts are largely the band's own. No other host was checked, and so no oxide or nitride.", "definitions": "Strain and stress are positive in tension. The conventional cell's a lies along x and its b in the plane of x and y, and tensors are listed as xx, yy, zz, yz, xz and xy. The elastic dipole is minus the formation energy's slope in the strain, with the atoms' chemical potentials fixed. The relaxation volume is that energy's slope in the pressure, where 1 Å³ is 6.24 meV/GPa. It's the crystal's change of volume at a fixed number of sites. An atom's listed neighbours are only its nearest, and may leave out bonds that are over about a tenth longer. A charged defect's values depend on where its electrons go, and have the Fermi level tied to the valence band's top unless they name the conduction band. Where a strain splits either edge, dipoles and slopes take its mean, while the series takes the highest valence state and the lowest conduction one. Under biaxial strain the crystal is a film on the named plane with a free face, and under uniaxial stress a bar along the named direction with free sides, both by linear elasticity. The values hold only for the printed form and its copies under the host's symmetry. Any form on an unlike site or along an unlike bond wasn't strained, though it can lie close in energy and have slopes of the other sign.", "notes": ["All the methods share a supercell and k-point that needn't have the host's symmetry. Where an unpaired electron has nearly equal orbitals to choose from, that can pick one or turn the dipole.", "r²SCAN has no value for the charge +1, since its spin was shared out differently.", "r²SCAN has no value for the charge 0, since its spin was shared out differently."], "host_crystal": {"space_group": "Cmc2_1", "a_b_c_Å": {"HSE06": [8.887, 5.506, 4.857], "DD-r²SCAN": [8.832, 5.474, 4.829], "r²SCAN": [8.885, 5.501, 4.856], "HSEsol": [8.856, 5.485, 4.836]}, "volume_per_atom_Å3": {"HSE06": 11.88, "DD-r²SCAN": 11.67, "r²SCAN": 11.87, "HSEsol": 11.75}, "bulk_modulus_GPa": {"HSE06": 143, "DD-r²SCAN": 147, "r²SCAN": 134, "HSEsol": 139}, "elastic_constants_in_HSE06_GPa": {"C11": 337, "C12": 91, "C13": 59, "C22": 260, "C23": 39, "C33": 337, "C44": 143, "C55": 64, "C66": 80}, "band_gap_eV": {"HSE06": 6.59, "DD-r²SCAN": 8.2, "r²SCAN": 5.63, "HSEsol": 6.57}, "gap_under_pressure_meV_per_GPa": {"HSE06": 57.8, "DD-r²SCAN": 63.2, "r²SCAN": 66.4, "HSEsol": 59.0}, "dipole_to_add_per_unit_charge_for_the_conduction_band_in_HSE06_eV": [11.1, 5.8, 9.1, 0.0, 0.0, 0.0]}, "states": [{"charge": 1, "net_spin_μB": 2, "structure_in_HSE06": {"point_group_within_0.04_Å": "1", "in_words": "One Al has 1 O at 1.67 Å and 3 N at 1.79 to 1.90 Å, and lies on a site of Si, which in the perfect crystal has 4 neighbours at a mean 1.70 Å. The largest moments, in μB, are 0.66 on N and 0.65 on N.", "nearest_atoms_Å": ["Al 0.00 0.00 0.00", "O -1.64 -0.26 -0.19", "N 1.10 -1.18 -0.77", "N 0.51 0.29 1.79", "N 0.50 1.67 -0.76"]}, "Bader_charges_and_volumes_in_HSE06": "Al +2.53 e and 3.6 Å³; the perfect host's N -2.39 e and 17.4 Å³; the perfect host's O -1.69 e and 17.7 Å³; the perfect host's Si +3.24 e and 3.0 Å³", "elastic_dipole_eV": {"HSE06": [4.7, 3.0, 5.9, 1.2, -1.6, -0.2], "DD-r²SCAN": [4.2, 3.1, 5.7, 1.3, -1.9, -0.3], "HSEsol": [4.2, 2.2, 5.6, 1.2, -1.5, -0.1]}, "relaxation_volume_Å3": {"HSE06": 4.9, "DD-r²SCAN": 4.6, "HSEsol": 4.4}, "relaxation_volume_with_the_Fermi_level_at_the_conduction_band_Å3": {"HSE06": 14.2, "DD-r²SCAN": 14.8, "HSEsol": 13.9}, "slopes_of_the_formation_energy": {"meV_per_%_of_biaxial_strain": {"(0 0 1)": {"HSE06": -60, "DD-r²SCAN": -57, "HSEsol": -49}}, "meV_per_%_of_strain_under_uniaxial_stress": {"[1 0 0]": {"HSE06": -29, "DD-r²SCAN": -24, "HSEsol": -27}}}}, {"charge": 0, "net_spin_μB": 1, "structure_in_HSE06": {"point_group_within_0.04_Å": "1", "in_words": "One Al has 1 O at 1.69 Å and 3 N at 1.81 to 1.93 Å, and lies 0.15 Å from a site of Si, which in the perfect crystal has 4 neighbours at a mean 1.70 Å. The largest moments, in μB, are 0.67 on N.", "nearest_atoms_Å": ["Al 0.00 0.00 0.00", "O 1.63 0.22 -0.39", "N -1.09 1.17 -0.85", "N -0.43 -0.27 1.73", "N -0.51 -1.66 -0.84"]}, "Bader_charges_and_volumes_in_HSE06": "Al +2.53 e and 3.6 Å³", "elastic_dipole_eV": {"HSE06": [7.0, 4.1, 7.1, -1.3, 0.6, -1.7], "DD-r²SCAN": [6.9, 4.2, 7.1, -1.4, 0.7, -2.0], "HSEsol": [6.7, 3.6, 6.8, -1.2, 0.6, -1.7]}, "relaxation_volume_Å3": {"HSE06": 6.5, "DD-r²SCAN": 6.4, "HSEsol": 6.3}, "slopes_of_the_formation_energy": {"meV_per_%_of_biaxial_strain": {"(0 0 1)": {"HSE06": -91, "DD-r²SCAN": -93, "HSEsol": -85}}, "meV_per_%_of_strain_under_uniaxial_stress": {"[1 0 0]": {"HSE06": -47, "DD-r²SCAN": -46, "HSEsol": -47}}}}, {"charge": -1, "net_spin_μB": 0, "structure_in_HSE06": {"point_group_within_0.1_Å": "1", "in_words": "One Al has 1 O at 1.72 Å and 3 N at 1.83 to 1.84 Å, and lies on a site of Si, which in the perfect crystal has 4 neighbours at a mean 1.70 Å.", "nearest_atoms_Å": ["Al 0.00 0.00 0.00", "O 1.64 0.39 -0.31", "N -1.06 1.26 -0.79", "N -0.40 -0.18 1.77", "N -0.40 -1.62 -0.78"]}, "Bader_charges_and_volumes_in_HSE06": "Al +2.53 e and 3.5 Å³", "elastic_dipole_eV": {"HSE06": [9.8, 5.8, 7.9, -0.7, -0.4, -0.2], "DD-r²SCAN": [10.4, 6.0, 8.2, -0.8, -0.5, -0.3], "r²SCAN": [9.7, 6.0, 8.1, -0.7, -0.5, -0.2], "HSEsol": [9.9, 5.8, 7.8, -0.7, -0.5, -0.2]}, "relaxation_volume_Å3": {"HSE06": 8.4, "DD-r²SCAN": 8.6, "r²SCAN": 9.1, "HSEsol": 8.7}, "relaxation_volume_with_the_Fermi_level_at_the_conduction_band_Å3": {"HSE06": -0.9, "DD-r²SCAN": -1.6, "r²SCAN": -1.5, "HSEsol": -0.8}, "slopes_of_the_formation_energy": {"meV_per_%_of_biaxial_strain": {"(0 0 1)": {"HSE06": -133, "DD-r²SCAN": -142, "r²SCAN": -137, "HSEsol": -136}}, "meV_per_%_of_strain_under_uniaxial_stress": {"[1 0 0]": {"HSE06": -68, "DD-r²SCAN": -73, "r²SCAN": -69, "HSEsol": -70}}}}], "levels": [{"transition": "(+1/0)", "above_the_valence_band_eV": {"HSE06": 0.04, "DD-r²SCAN": 0.92, "HSEsol": 0.01}, "growth_of_its_distance_from_the_valence_band_meV_per_GPa": {"HSE06": 10, "DD-r²SCAN": 11, "HSEsol": 12}, "growth_of_its_distance_from_the_conduction_band_meV_per_GPa": {"HSE06": 48, "DD-r²SCAN": 52, "HSEsol": 47}}, {"transition": "(0/-1)", "above_the_valence_band_eV": {"HSE06": 0.76, "DD-r²SCAN": 1.68, "HSEsol": 0.72}, "growth_of_its_distance_from_the_valence_band_meV_per_GPa": {"HSE06": 12, "DD-r²SCAN": 13, "HSEsol": 15}, "growth_of_its_distance_from_the_conduction_band_meV_per_GPa": {"HSE06": 46, "DD-r²SCAN": 50, "HSEsol": 44}}], "agreement_of_the_methods": "Each of the defect's volumes and slopes has 3 to 4 methods. Of the 15 that aren't close to zero, they agree on every sign, and their range is a median 9% of the largest size. They agree on the order of the charges' volumes.", "series_in_HSE06": {"hydrostatic_pressure": {"volume_change_%": [-1.5, 0.0, 1.5], "pressure_GPa": [2.08, 0.0, -2.21], "band_gap_eV": [6.716, 6.587, 6.467], "charge_+1": {"change_in_formation_energy_meV": [57, 0, -76], "the_same_at_the_conduction_band_meV": [186, 0, -196], "mean_distance_from_Al_to_its_1_nearest_O_Å": [1.669, 1.671, 1.674]}, "charge_0": {"change_in_formation_energy_meV": [82, 0, -91], "mean_distance_from_Al_to_its_1_nearest_O_Å": [1.689, 1.691, 1.693]}, "charge_-1": {"change_in_formation_energy_meV": [113, 0, -114], "mean_distance_from_Al_to_its_1_nearest_O_Å": [1.714, 1.716, 1.719]}, "(+1/0)_above_the_valence_band_eV": [0.068, 0.044, 0.028], "(0/-1)_above_the_valence_band_eV": [0.792, 0.76, 0.737]}, "biaxial_strain_on_(0 0 1)": {"strain_%": [-2.0, -1.0, 0.0, 1.0, 2.0], "stress_GPa": [-6.86, -3.59, 0.0, 3.87, 7.85], "volume_change_per_unit_strain": 1.71, "band_gap_eV": [6.892, 6.735, 6.587, 6.447, 6.306], "rise_of_the_valence_top_beyond_its_mean_slope_meV": [-27, -7, 0, -6, -22], "charge_+1": {"change_in_formation_energy_meV": [38, 38, 0, -80, -195], "the_same_at_the_conduction_band_meV": [342, 186, 0, -220, -477], "mean_distance_from_Al_to_its_1_nearest_O_Å": [1.664, 1.667, 1.671, 1.676, 1.683]}, "charge_0": {"change_in_formation_energy_meV": [135, 78, 0, -101, -222], "mean_distance_from_Al_to_its_1_nearest_O_Å": [1.684, 1.687, 1.691, 1.697, 1.704]}, "charge_-1": {"change_in_formation_energy_meV": [266, 134, 0, -136, -276], "mean_distance_from_Al_to_its_1_nearest_O_Å": [1.709, 1.712, 1.716, 1.723, 1.73]}, "(+1/0)_above_the_valence_band_eV": [0.141, 0.083, 0.044, 0.023, 0.017], "(0/-1)_above_the_valence_band_eV": [0.891, 0.816, 0.76, 0.725, 0.706]}, "uniaxial_stress_along_[1 0 0]": {"strain_%": [-1.0, 0.0, 1.0], "stress_GPa": [-2.97, 0.0, 3.0], "volume_change_per_unit_strain": 0.53, "band_gap_eV": [6.659, 6.587, 6.501], "charge_+1": {"change_in_formation_energy_meV": [24, 0, -35], "the_same_at_the_conduction_band_meV": [95, 0, -122], "mean_distance_from_Al_to_its_1_nearest_O_Å": [1.668, 1.671, 1.675]}, "charge_0": {"change_in_formation_energy_meV": [42, 0, -51], "mean_distance_from_Al_to_its_1_nearest_O_Å": [1.687, 1.691, 1.695]}, "charge_-1": {"change_in_formation_energy_meV": [65, 0, -71], "mean_distance_from_Al_to_its_1_nearest_O_Å": [1.712, 1.716, 1.721]}, "(+1/0)_above_the_valence_band_eV": [0.062, 0.044, 0.028], "(0/-1)_above_the_valence_band_eV": [0.783, 0.76, 0.74]}}, "run_times": ["HSE06 relaxation and search for lower states of the perfect supercell, in the DFT code (160 atoms): 24 s on one H200.", "HSE06 relaxation and search for lower states, in the DFT code, 3 runs (160 atoms): 23 to 32 s each on one H200.", "HSE06 relaxations and searches for lower states under strain of the perfect supercell, in the DFT code, 3 runs (160 atoms): 44 to 80 s each on one H200.", "HSE06 relaxations and searches for lower states under strain, in the DFT code, 3 runs (160 atoms): 130 to 167 s each on one H200.", "DD-r²SCAN relaxation and search for lower states of the perfect supercell, in the DFT code (160 atoms): 47 s on one H200.", "DD-r²SCAN relaxation and search for lower states, in the DFT code (160 atoms): 41 s on one H100.", "DD-r²SCAN relaxation and search for lower states, in the DFT code, 2 runs (160 atoms): 33 to 36 s each on one H200.", "r²SCAN relaxation and search for lower states of the perfect supercell, in the DFT code (160 atoms): 101 s on 8 vCPUs (AMD EPYC).", "r²SCAN relaxation and search for lower states, in the DFT code, 3 runs (160 atoms): 135 to 448 s each on 8 vCPUs (AMD EPYC, Intel Xeon).", "HSEsol relaxation and search for lower states of the perfect supercell, in the DFT code (160 atoms): 34 s on one H200.", "HSEsol relaxation and search for lower states, in the DFT code, 2 runs (160 atoms): 36 to 41 s each on one H200.", "HSEsol relaxation and search for lower states, in the DFT code (160 atoms): 37 s on one H100."]}